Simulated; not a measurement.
{"reaction": "Ru(C2H5)Cp(CO)2 + SiH(NH2)3 → RuH(C2H5)(CO)2 + Si(NH2)3(cyclo[CHCHCHCHCH])", "site": "SiH(NH2)3 stands for a hydride on nitride. The surface is silicon nitride.", "what": "Exchange. It breaks Ru–C and Si–H, and makes Ru–H and Si–C.", "abbreviations": {"Cp": "cyclopentadienyl, C5H5"}, "about": "In area-selective deposition, unwanted growth often starts at a few sites or flaws of the surface that should stay bare. This is one first reaction at such a site, of a precursor, a fragment of one, an inhibitor, a co-reactant or a by-product. The second reactant is a small molecule that stands for one site of a surface, and its other groups only cap the bonds that would go on into the solid. It's free in the gas, so it lacks the solid's stiffness, crowding and neighbouring sites, and a cap that bends round and binds can set a value or a trend. Each molecule is taken as a monomer, though some dimerise, as many of Al's do. The entropies and rates are those of two free molecules, so they don't give a chance of sticking to a surface. The reaction was listed by rule, so the same pair may react faster in another way, and its molecules may never have been made. A complex may be held by a cap, and needn't be the lowest. Formulas show which atoms were joined at the start, and no multiple bonds.", "method": {"program": "PySCF 2.15.1, in Gaussian basis sets with density fitting. Elements beyond Kr have scalar-relativistic core potentials, and lighter ones no relativity.", "search": "The learned potential OrbMol-v2 searched each molecule's shapes, conformers and spins. It sought the path from random guesses with the bonds half made, and by drawing the free molecules together, and followed each saddle down on both sides. Isomers of one complex are taken to interconvert freely.", "structures": "The lowest few forms of each molecule and the lowest path's saddles were relaxed in ωB97X-D3(BJ), in def2-TZVP with def2-SVP on C and H. So were that path's intermediates, and the reactants' complex and the deepest one where the potential binds them by over 34 kJ/mol, in one whole spin. That functional also gave the harmonic vibrations (by finite differences), the dipoles, the Mayer bond orders and the Hirshfeld charges, whose free atoms are spherical, spin-restricted Hartree–Fock ones. A structure that is marked as repeated is ωB97X-V's instead, as are its vibrations.", "energies": "Single points on those structures in def2-TZVPD, with no counterpoise correction. ωB97M-V is the main method, and each molecule has the spin that is lowest in it. Open shells are unrestricted, and so is a singlet saddle, pair's complex or molecule with a partly filled d shell, where ωB97X-D3(BJ) finds that lower. Those states were tested for stability only in that functional, from which the others start. The d⁰ molecules of Cr, Ru and Os were tested too, unless a doubt says otherwise, but are taken as open shells only where all four functionals prefer that by 8 kJ/mol or more, since exact exchange favours it. Other singlet molecules are restricted and untested. r²SCAN has no exact exchange, and usually puts barriers too low. Spin–orbit coupling is left out, but for the levels of free O, OH and halogen atoms, which are from separate first-order PBE0 runs in our DFT code.", "thermal_terms": "Ideal gases at 1 bar, of rigid rotors with unscaled harmonic vibrations, each in one conformer. The entropy of modes under about 100 cm⁻¹ is damped by Grimme's formula. All the methods share these terms.", "rates": "Transition-state theory from the free reactants over each saddle, with Eckart's tunnelling. That is in series with their meeting, as hard spheres 5 Å across, and with the products' parting, by detailed balance with such a meeting (or for a single product, with its falling apart at kT/h). They're forward rates, in the limit of high pressure, with any complex in a steady state. An error of 10 kJ/mol changes one eightfold at 300 °C. The shared entropies' error can be tenfold too, and isn't in the spread."}, "known_errors": ["Against measurements on small molecules, ωB97M-V missed three of our five marks. Its reaction enthalpies are off by 7 kJ/mol on average (8%) in 27 cases with no transition metal, which passed, and by 20 (24%) in 14 with one, which missed. Its 16 rates of abstraction are off threefold on average, which passed. Its 12 other rates are off twentyfold, and their changes between like cases by 106%, which missed. The worst are its only two of transition metals: Ti(NMe2)4 with NH3 is ten million times too slow, for no known reason, and Fe(CO)4 with H2, which changes spin, 20,000 times too fast. Its 20 activation energies are off by 7 kJ/mol (42%), which missed. In that order CCSD(T), which lacks that Ti case, is off by 6%, 16%, elevenfold, eightfold and 21%. Four more cases have no calculated rate. Nearly all the rates are of silanes and germanes, and none is of Mo, W, Ru, Rh or Ir, nor of an exchange between centres, a silylation, an addition to an oxo or a transfer of O.", "In 47 random cases with a rate, most of them small, a separate search from other random starts gave one over ten times higher in 1 (2%), by 300,000 times, and over ten times lower in 2.", "DFT refines only the potential's lowest saddle for a stage, unless that fails. ", "No site's model was checked against a measurement on a surface. So a small difference between two sites may be chance."], "molecules": {"Ru(C2H5)Cp(CO)2": {"spin": "singlet", "reacting_bonds": ["Ru–C 2.25 Å, order 0.38; summed over that group's 5 donor atoms, 1.82"], "charges_e": ["Ru +0.33"], "dipole_D": 2.94, "symmetry_number": 1}, "SiH(NH2)3": {"spin": "singlet", "reacting_bonds": ["Si–H 1.49 Å, order 0.95"], "charges_e": ["Si +0.42"], "dipole_D": 1.11, "symmetry_number": 1}, "RuH(C2H5)(CO)2": {"repeated": "So it was repeated in ωB97X-V, which gave any structure and vibrations here. ", "spin": "singlet", "reacting_bonds": ["Ru–H 1.54 Å, order 0.92"], "charges_e": ["Ru +0.28"], "dipole_D": 3.07, "symmetry_number": 1}, "Si(NH2)3(cyclo[CHCHCHCHCH])": {"spin": "singlet", "reacting_bonds": ["Si–C 1.91 Å, order 0.92"], "charges_e": ["Si +0.45"], "dipole_D": 1.3, "symmetry_number": 1}}, "reaction_enthalpy_at_298_K_kJ_mol": {"ωB97M-V": 164.0, "PW6B95-D3(BJ)": 168.3, "PBE0-D3(BJ)": 158.0, "r²SCAN-D4": 155.5, "range": "12.8 kJ/mol, 8% of their mean size", "signs": "agree"}, "of_which_zero_point_kJ_mol": -9.8, "reaction_entropy_at_298_K_J_mol_K": 28.1, "ωB97M-V_reaction_free_energy_at_1_bar_kJ_mol": {"100 °C": 153.5, "200 °C": 150.7, "300 °C": 147.7, "400 °C": 144.8}, "paths": [{"whole_spin": "singlet", "tries": 200, "path": "The lowest found. A lower one may exist.", "stages": [{"saddle_between": "the reactants' complex and the products' complex, by descents on the potential, whose saddle is like this one", "imaginary_mode_cm-1": "140i", "enthalpy_over_the_free_reactants_at_298_K_kJ_mol": {"ωB97M-V": 155.6, "PW6B95-D3(BJ)": 151.3, "PBE0-D3(BJ)": 137.0, "r²SCAN-D4": 138.2, "range": "18.6 kJ/mol, 13% of their mean size", "signs": "agree"}, "of_which_zero_point_kJ_mol": 5.3, "entropy_at_298_K_J_mol_K": -208.2, "parting": ["Ru–C 2.35 Å, order 0.24; summed over that group's 5 donor atoms, 0.27", "Si–H 1.71 Å, order 0.48"], "forming": ["Ru–H 1.74 Å, order 0.43", "Si–C 2.27 Å, order 0.52"], "other_bonds_between_the_two": ["Ru–Si 2.48 Å, order 0.38", "Ru–N 2.16 Å, order 0.40"], "charge_on_the_first_reactants_atoms_e": -0.09, "structure_Å": "Ru 0.00 0.00 0.00; C 0.43 -1.45 -1.50; H 0.99 -0.93 -2.29; H 1.15 -2.17 -1.05; C -0.72 -2.23 -2.14; H -1.27 -2.83 -1.39; H -0.37 -2.93 -2.92; H -1.45 -1.56 -2.61; C 1.53 -0.86 1.56; H 0.79 -1.53 1.02; C 2.88 -1.40 1.33; H 3.34 -1.55 0.35; C 3.44 -1.70 2.54; H 4.45 -2.09 2.70; C 2.48 -1.42 3.59; H 2.65 -1.56 4.66; C 1.33 -0.95 3.01; H 0.41 -0.67 3.53; C -1.53 -0.92 0.61; O -2.46 -1.46 0.98; C -1.02 0.93 -1.24; O -1.62 1.52 -2.02; N 3.06 1.51 2.18; H 3.58 0.68 2.42; H 3.07 2.19 2.92; Si 1.62 1.38 1.27; H -0.07 1.11 1.34; N 1.84 1.04 -0.47; H 2.56 0.40 -0.77; H 1.79 1.84 -1.08; N 1.12 3.03 1.38; H 0.16 3.32 1.28; H 1.75 3.80 1.56"}], "lowest_complexes_found": [{"what": "the products' complex", "enthalpy_over_the_free_reactants_at_298_K_kJ_mol": {"ωB97M-V": 100.2, "PW6B95-D3(BJ)": 112.2, "PBE0-D3(BJ)": 100.5, "r²SCAN-D4": 103.2, "range": "12.0 kJ/mol, 12% of their mean size", "signs": "agree"}, "entropy_at_298_K_J_mol_K": -180.9, "parting": ["Ru–C 3.83 Å, order 0.00", "Si–H 2.97 Å, order 0.03"], "forming": ["Ru–H 1.59 Å, order 0.79", "Si–C 1.89 Å, order 0.95"], "other_bonds_between_the_two": ["Ru–N 2.26 Å, order 0.33"], "charge_on_the_first_reactants_atoms_e": -0.15}]}], "rates": {"°C": [100, 200, 300, 400], "log10_rate_constant_cm3_per_molecule_and_s": {"ωB97M-V": [-39.2, -34.5, -31.4, -29.2], "PW6B95-D3(BJ)": [-38.6, -34.0, -31.0, -28.9], "PBE0-D3(BJ)": [-36.6, -32.4, -29.7, -27.8], "r²SCAN-D4": [-36.7, -32.5, -29.8, -27.8], "range": [2.6, 2.1, 1.7, 1.4]}, "ωB97M-V_log10_chance_per_collision": [-29.6, -25.0, -21.9, -19.8], "ωB97M-V_limited_at_300_°C_by": "a saddle", "ωB97M-V_tunnelling_factor_at_the_highest_saddle": [1.0, 1.0, 1.0, 1.0]}, "doubts": ["Some of these results are doubtful; see the notes after them."], "notes_on_the_results": {"doubts": ["The highest saddle is also held by another of the model's groups (Ru–N 2.16 Å, order 0.40). Unless that is a neighbouring group of the site itself, a surface may not offer it, so the saddle may lie too low."]}, "run_times": ["search over shapes, conformers and spins, with the learned potential OrbMol-v2, 4 runs (11 to 22 atoms): 30 to 219 s each on 4 vCPUs (AMD EPYC).", "ωB97X-D3(BJ) relaxations and vibrations, and single points in four functionals, in PySCF, 4 runs (11 to 22 atoms): 147 to 4,046 s each on 8 vCPUs (AMD EPYC).", "search for a reaction's path, with the learned potential OrbMol-v2, 2 runs (33 atoms): 2,622 to 3,450 s each on 16 vCPUs (AMD EPYC).", "ωB97X-D3(BJ) saddle search and vibrations, and single points in four functionals, in PySCF (33 atoms): 5,286 s on 32 vCPUs (AMD EPYC).", "ωB97X-D3(BJ) relaxation of a complex, its vibrations, and single points in four functionals, in PySCF (33 atoms): 5,183 s on 32 vCPUs (AMD EPYC).", "ωB97X-V relaxations and vibrations, and single points in four functionals, in PySCF (13 atoms): 1,012 s on 16 vCPUs (AMD EPYC)."]}